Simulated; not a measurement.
{"property": "how strain changes a point defect's energies", "host": "diamond", "formula": "C", "defect": "S on a site of C paired with S on a site of C", "symbol": "S_C–S_C", "method": "Plane-wave PAW DFT, in a supercell of 256 sites with one k-point away from Γ, Gaussian smearing of 0.01 eV and no symmetry, at 0 K and without vibrations, dispersion or spin–orbit coupling. Each charge starts from its own lowest site, structure and spin, which a search of many sites, rebonded shapes and random moves had found in r²SCAN and HSE06, without strain and with an older build. Other low shapes or spins were tried again here, and any that came lower was taken. HSE06 relaxed the atoms to 0.005 eV/Å without strain, and to 0.01 at each strain of the series. DD-r²SCAN and r²SCAN each moved the atoms again, without strain. Each method has its own lattice and elastic constants, and its cutoff's middle is 390 eV in HSE06, 450 eV in DD-r²SCAN and 450 eV in r²SCAN. DD-r²SCAN is a dielectric-dependent global hybrid on r²SCAN, whose 17.3% of exact exchange is the inverse of r²SCAN's optical permittivity. G₀W₀ gives only the slope of the host's gap, on r²SCAN's orbitals and lattice and among 6×6×6 k-points. Each relaxed cell was searched for lower electronic states, with an open shell's net spin held. A strained one starts from the unstrained structure and magnetic order, so another form may come lower under strain. Dipoles come from the stress less the perfect supercell's, averaged over the defect's own symmetry. Charged formation energies have Kumagai and Oba's correction, with r²SCAN's static permittivity and its slope in the strain. Their dipoles take the band edge's own slope, in place of the program's estimated offset.", "known_error": "Against measurements, and as a share of their mean size, HSE06 missed the volumes of 12 dopants in Si, Ge, GaAs and diamond by 20% on average, the pressure shifts of 16 levels in Si, Ge, GaAs and InP by 19%, and the traceless dipoles of 6 defects in Si and diamond by 26%, with every clear sign right. Most of those levels' shifts are largely the band's own. No other host was checked, and so no oxide or nitride.", "definitions": "Strain and stress are positive in tension. The conventional cell's a lies along x and its b in the plane of x and y, and tensors are listed as xx, yy, zz, yz, xz and xy. The elastic dipole is minus the formation energy's slope in the strain, with the atoms' chemical potentials fixed. The relaxation volume is that energy's slope in the pressure, where 1 Å³ is 6.24 meV/GPa. It's the crystal's change of volume at a fixed number of sites. An atom's listed neighbours are only its nearest, and may leave out bonds that are over about a tenth longer. A charged defect's values depend on where its electrons go, and have the Fermi level tied to the valence band's top unless they name the conduction band. Where a strain splits either edge, dipoles and slopes take its mean, while the series takes the highest valence state and the lowest conduction one. Under biaxial strain the crystal is a film on the named plane with a free face, and under uniaxial stress a bar along the named direction with free sides, both by linear elasticity. Slopes are for the printed orientation under each equivalent plane or direction. The series takes at each sign the one that lowers the energy most, as if the defect could turn. Each charge is oriented and turned by itself, so the difference of two charges' printed slopes needn't be a level's.", "notes": ["By the search it can also take the charge -2, -1 and +3, at which it wasn't strained."], "host_crystal": {"space_group": "Fd-3m", "a_b_c_Å": {"HSE06": [3.545, 3.545, 3.545], "DD-r²SCAN": [3.546, 3.546, 3.546], "r²SCAN": [3.56, 3.56, 3.56]}, "volume_per_atom_Å3": {"HSE06": 5.57, "DD-r²SCAN": 5.57, "r²SCAN": 5.64}, "bulk_modulus_GPa": {"HSE06": 471, "DD-r²SCAN": 471, "r²SCAN": 451}, "elastic_constants_in_HSE06_GPa": {"C11": 1138, "C12": 137, "C44": 609}, "band_gap_eV": {"HSE06": 5.33, "DD-r²SCAN": 5.62, "r²SCAN": 4.36}, "gap_under_pressure_meV_per_GPa": {"HSE06": 5.3, "DD-r²SCAN": 5.4, "r²SCAN": 5.1, "G₀W₀": 6.2}, "dipole_to_add_per_unit_charge_for_the_conduction_band_in_HSE06_eV": [2.5, 2.5, 2.5, 0.0, 0.0, 0.0]}, "states": [{"charge": 2, "net_spin_μB": 0, "structure_in_HSE06": {"point_group_within_0.04_Å": "3m", "in_words": "One S has 3 C at 1.66 Å and 1 S at 2.23 Å, and lies 0.56 Å from a site of C, which in the perfect crystal has 4 neighbours at a mean 1.53 Å. One S has 3 C at 1.67 Å and 1 S at 2.23 Å, and lies on a site of C, which in the perfect crystal has 4 neighbours at a mean 1.53 Å.", "nearest_atoms_Å": ["S 0.64 0.64 0.64", "S -0.64 -0.64 -0.64", "C 1.33 1.33 -0.70", "C 1.33 -0.70 1.33", "C -0.70 1.33 1.33", "C 0.39 -1.57 -1.57", "C -1.57 0.39 -1.57", "C -1.57 -1.57 0.39"]}, "Bader_charges_and_volumes_in_HSE06": "S +0.38 e and 8.7 Å³; S +0.35 e and 9.6 Å³", "elastic_dipole_eV": {"HSE06": [50.8, 50.8, 50.8, 3.2, 3.2, 3.2], "DD-r²SCAN": [51.5, 51.5, 51.5, 3.5, 3.5, 3.5], "r²SCAN": [50.3, 50.3, 50.3, 3.4, 3.4, 3.4]}, "relaxation_volume_Å3": {"HSE06": 17.3, "DD-r²SCAN": 17.5, "r²SCAN": 17.9}, "relaxation_volume_with_the_Fermi_level_at_the_conduction_band_Å3": {"HSE06": 19.0, "DD-r²SCAN": 19.3, "r²SCAN": 19.5}, "slopes_of_the_formation_energy": {"meV_per_%_of_biaxial_strain": {"(0 0 1), (0 1 0), (1 0 0)": {"HSE06": -894, "DD-r²SCAN": -916, "r²SCAN": -898}}, "meV_per_%_of_strain_under_uniaxial_stress": {"[1 1 0], [0 1 1], [1 0 1]": {"HSE06": -475, "DD-r²SCAN": -488, "r²SCAN": -477}, "[1 -1 0], [1 0 -1], [0 1 -1]": {"HSE06": -410, "DD-r²SCAN": -418, "r²SCAN": -409}}}}, {"charge": 1, "net_spin_μB": 1, "structure_in_HSE06": {"point_group_within_0.04_Å": "2/m", "in_words": "One S has 3 C at 1.67 to 1.72 Å and 1 S at 1.70 Å, and lies on a site of C, which in the perfect crystal has 4 neighbours at a mean 1.53 Å. A second has the same distances. The largest moments, in μB, are 0.22 on S and 0.22 on S.", "nearest_atoms_Å": ["S -0.39 0.53 0.53", "S 0.39 -0.53 -0.53", "C 0.49 1.53 1.53", "C -0.49 -1.53 -1.53", "C -1.42 -0.48 1.46", "C -1.42 1.46 -0.48", "C 1.42 0.48 -1.46", "C 1.42 -1.46 0.48"]}, "elastic_dipole_eV": {"HSE06": [30.7, 51.5, 51.5, 19.8, -6.4, -6.4], "DD-r²SCAN": [31.5, 51.8, 51.8, 19.0, -6.8, -6.8], "r²SCAN": [30.6, 51.5, 51.5, 19.0, -6.2, -6.2]}, "relaxation_volume_Å3": {"HSE06": 15.2, "DD-r²SCAN": 15.3, "r²SCAN": 15.8}, "relaxation_volume_with_the_Fermi_level_at_the_conduction_band_Å3": {"HSE06": 16.0, "DD-r²SCAN": 16.2, "r²SCAN": 16.6}, "slopes_of_the_formation_energy": {"meV_per_%_of_biaxial_strain": {"(0 0 1), (0 1 0)": {"HSE06": -698, "DD-r²SCAN": -718, "r²SCAN": -710}, "(1 0 0)": {"HSE06": -956, "DD-r²SCAN": -966, "r²SCAN": -963}}, "meV_per_%_of_strain_under_uniaxial_stress": {"[1 1 0], [1 0 1]": {"HSE06": -280, "DD-r²SCAN": -287, "r²SCAN": -288}, "[1 -1 0], [1 0 -1]": {"HSE06": -410, "DD-r²SCAN": -424, "r²SCAN": -413}, "[0 1 1]": {"HSE06": -673, "DD-r²SCAN": -670, "r²SCAN": -668}, "[0 1 -1]": {"HSE06": -274, "DD-r²SCAN": -286, "r²SCAN": -283}}}}, {"charge": 0, "net_spin_μB": 0, "structure_in_HSE06": {"point_group_within_0.04_Å": "-3m", "in_words": "One S has 1 S at 1.62 Å and 3 C at 1.71 Å, and lies on a site of C, which in the perfect crystal has 4 neighbours at a mean 1.53 Å. A second has the same distances.", "nearest_atoms_Å": ["S -0.47 0.47 -0.47", "S 0.47 -0.47 0.47", "C 1.48 -1.48 -0.47", "C 0.47 1.48 -1.48", "C -1.48 -0.47 -1.48", "C -0.47 -1.48 1.48", "C -1.48 1.48 0.47", "C 1.48 0.47 1.48"]}, "Bader_charges_and_volumes_in_HSE06": "S +1.46 e and 6.9 Å³; S +1.46 e and 6.9 Å³", "elastic_dipole_eV": {"HSE06": [45.0, 45.0, 45.0, -14.7, 14.7, -14.7], "DD-r²SCAN": [45.5, 45.5, 45.5, -14.7, 14.7, -14.7], "r²SCAN": [45.0, 45.0, 45.0, -14.1, 14.1, -14.1]}, "relaxation_volume_Å3": {"HSE06": 15.3, "DD-r²SCAN": 15.5, "r²SCAN": 16.0}, "slopes_of_the_formation_energy": {"meV_per_%_of_biaxial_strain": {"(0 0 1), (0 1 0), (1 0 0)": {"HSE06": -791, "DD-r²SCAN": -810, "r²SCAN": -803}}, "meV_per_%_of_strain_under_uniaxial_stress": {"[1 1 0], [1 0 -1], [0 1 1]": {"HSE06": -243, "DD-r²SCAN": -252, "r²SCAN": -254}, "[1 -1 0], [1 0 1], [0 1 -1]": {"HSE06": -540, "DD-r²SCAN": -549, "r²SCAN": -539}}}}], "levels": [{"transition": "(+2/+1)", "above_the_valence_band_eV": {"HSE06": 2.8, "DD-r²SCAN": 2.76, "r²SCAN": 2.14}, "growth_of_its_distance_from_the_valence_band_meV_per_GPa": {"HSE06": -13, "DD-r²SCAN": -14, "r²SCAN": -13}, "growth_of_its_distance_from_the_conduction_band_meV_per_GPa": {"HSE06": 19, "DD-r²SCAN": 19, "r²SCAN": 18}}, {"transition": "(+1/0)", "above_the_valence_band_eV": {"HSE06": 3.22, "DD-r²SCAN": 3.33, "r²SCAN": 2.6}, "growth_of_its_distance_from_the_valence_band_meV_per_GPa": {"HSE06": 1, "DD-r²SCAN": 1, "r²SCAN": 1}, "growth_of_its_distance_from_the_conduction_band_meV_per_GPa": {"HSE06": 4, "DD-r²SCAN": 4, "r²SCAN": 4}}], "agreement_of_the_methods": "Each of the defect's volumes and slopes has 3 methods. Of the 20 that aren't close to zero, they agree on every sign, and their range is a median 3% of the largest size. They agree on the order of the charges' volumes.", "series_in_HSE06": {"hydrostatic_pressure": {"volume_change_%": [-1.5, 0.0, 1.5], "pressure_GPa": [7.27, 0.0, -6.85], "band_gap_eV": [5.365, 5.327, 5.29], "charge_+2": {"change_in_formation_energy_meV": [771, 0, -753], "the_same_at_the_conduction_band_meV": [847, 0, -827], "mean_distance_from_S_to_its_3_nearest_C_Å": [1.658, 1.665, 1.672]}, "charge_+1": {"change_in_formation_energy_meV": [676, 0, -660], "the_same_at_the_conduction_band_meV": [714, 0, -697], "mean_distance_from_S_to_its_3_nearest_C_Å": [1.692, 1.701, 1.71]}, "charge_0": {"change_in_formation_energy_meV": [682, 0, -667], "mean_distance_from_S_to_its_1_nearest_S_Å": [1.618, 1.622, 1.626]}, "(+2/+1)_above_the_valence_band_eV": [2.708, 2.803, 2.896], "(+1/0)_above_the_valence_band_eV": [3.223, 3.217, 3.21]}, "biaxial_strain_on_(0 0 1)_unless_another_is_named": {"strain_%": [-2.0, -1.0, 0.0, 1.0, 2.0], "stress_GPa": [-26.75, -12.89, 0.0, 11.97, 23.08], "volume_change_per_unit_strain": 1.76, "band_gap_eV": [5.068, 5.2, 5.327, 4.951, 4.59], "rise_of_the_valence_top_beyond_its_mean_slope_meV": [146, 69, 0, 130, 254], "what_spin–orbit_coupling_would_add_to_that_rise_meV": [0, 0, 0, -5, -5], "charge_+2": {"change_in_formation_energy_meV": [2077, 1032, 0, -635, -1283], "the_same_at_the_conduction_band_meV": [1559, 778, 0, -1387, -2757], "mean_distance_from_S_to_its_3_nearest_C_Å": [1.647, 1.656, 1.665, 1.673, 1.681]}, "charge_+1": {"plane": ["(0 0 1)", "(0 0 1)", null, "(1 0 0)", "(1 0 0)"], "change_in_formation_energy_meV": [1505, 756, 0, -823, -1642], "the_same_at_the_conduction_band_meV": [1246, 629, 0, -1199, -2379], "mean_distance_from_S_to_its_3_nearest_C_Å": [1.678, 1.69, 1.701, 1.71, 1.72]}, "charge_0": {"change_in_formation_energy_meV": [1531, 782, 0, -796, -1596], "mean_distance_from_S_to_its_1_nearest_S_Å": [1.634, 1.621, 1.622, 1.629, 1.639]}, "(+2/+1)_above_the_valence_band_eV": [2.231, 2.527, 2.803, 2.615, 2.443], "(+1/0)_above_the_valence_band_eV": [3.242, 3.242, 3.217, 3.244, 3.263]}, "uniaxial_stress_along_[1 1 0]_unless_another_is_named": {"strain_%": [-1.0, 0.0, 1.0], "stress_GPa": [-12.67, 0.0, 11.93], "volume_change_per_unit_strain": 0.87, "band_gap_eV": [5.246, 5.327, 5.129], "rise_of_the_valence_top_beyond_its_mean_slope_meV": [52, 0, 63], "what_spin–orbit_coupling_would_add_to_that_rise_meV": [-4, 0, -4], "charge_+2": {"direction": ["[1 -1 0]", null, "[1 1 0]"], "change_in_formation_energy_meV": [513, 0, -362], "the_same_at_the_conduction_band_meV": [351, 0, -758], "mean_distance_from_S_to_its_3_nearest_C_Å": [1.658, 1.665, 1.666]}, "charge_+1": {"direction": ["[0 1 -1]", null, "[0 1 1]"], "change_in_formation_energy_meV": [323, 0, -615], "the_same_at_the_conduction_band_meV": [242, 0, -813], "mean_distance_from_S_to_its_3_nearest_C_Å": [1.694, 1.701, 1.703]}, "charge_0": {"direction": ["[1 1 0]", null, "[1 -1 0]"], "change_in_formation_energy_meV": [240, 0, -552], "mean_distance_from_S_to_its_1_nearest_S_Å": [1.621, 1.622, 1.629]}, "(+2/+1)_above_the_valence_band_eV": [2.612, 2.803, 2.55], "(+1/0)_above_the_valence_band_eV": [3.134, 3.217, 3.279]}}, "run_times": ["HSE06 relaxation and search for lower states of the perfect supercell, in the DFT code (256 atoms): 571 s on 8 vCPUs (AMD EPYC).", "HSE06 relaxation and search for lower states, in the DFT code, 3 runs (256 atoms): 24 to 42 s each on one H100.", "HSE06 relaxations and searches for lower states under strain of the perfect supercell, in the DFT code, 5 runs (256 atoms): 35 to 60 s each on one H200.", "HSE06 relaxations and searches for lower states under strain of the perfect supercell, in the DFT code, 2 runs (256 atoms): 37 to 60 s each on one H100.", "HSE06 relaxations and searches for lower states under strain, in the DFT code, 3 runs (256 atoms): 129 to 143 s each on one H100.", "r²SCAN relaxation and search for lower states of the perfect supercell, in the DFT code (256 atoms): 114 s on 8 vCPUs (AMD EPYC).", "r²SCAN relaxation, in the DFT code, 2 runs (256 atoms): 43 to 61 s each on 8 vCPUs (AMD EPYC 9755).", "DD-r²SCAN relaxation and search for lower states of the perfect supercell, in the DFT code (256 atoms): 37 s on one H200.", "DD-r²SCAN relaxation and search for lower states, in the DFT code, 3 runs (256 atoms): 33 to 55 s each on one H100.", "r²SCAN relaxation and search for lower states, in the DFT code, 3 runs (256 atoms): 119 to 562 s each on 8 vCPUs (AMD EPYC 9755)."]}